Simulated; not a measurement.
{"formula": "Y6Mg23Co", "space_group": "Fm-3m", "property": "magnetic ground state among collinear orders", "method": {"name": "r²SCAN", "program": "dft", "known_error": "On metals of V to Ni other than oxides and halides in our tests, it told rightly whether a magnet has a net moment or is an antiferromagnet in 82 of 96, made strong magnets' net moments 14% too large on average, and gave moments to 13 of 22 that have no magnetic order. Its competing phases and elements may have used any of our builds. Put on one zero, their energies agreed within 0.13 meV per atom in nine of ten, but about one magnetic run in fifty ended in another state."}, "notes": ["The moments are spins alone, and a site's is that within a sphere whose radius is about 0.4 of its atom's shortest bond.", "Moments that are too large can reverse the polarisation's sign, as they do in iron.", "In our tests r²SCAN made most magnetic metals' net moments too large, a few by over half. A weak moment can be several times too large, and even a large one may not be real."], "caution": "Some of these results are doubtful; see the notes after them.", "structure": {"cell": {"a": 14.284}, "sites": [["Y", "24e", 0.31, 0, 0], ["Mg", "4a", 0, 0, 0], ["Mg", "24d", 0, 0.25, 0.25], ["Mg", "32f", 0.1204, 0.1204, 0.1204], ["Mg", "32f", 0.3301, 0.3301, 0.3301], ["Co", "4b", 0.5, 0.5, 0.5]], "relaxed_in": "r²SCAN", "starting_structure": "a guess, made by putting other elements into another crystal's structure, and relaxing or resizing it with learned potentials"}, "values": {"magnetic_order": "ferrimagnetic", "kind_of_order_is_decided_in_this_method": true, "net_moment_μB_per_formula_unit": 1.34, "magnetisation_T": 0.022, "site_moments_μB": {"Y": 0.11, "Co": -1.01}, "spin_polarisation_at_fermi_level_percent": -10, "list_of_orders": [{"order": "parallel spins on Co", "energy_meV_per_magnetic_atom": 0}, {"order": "spins opposed in 1/4 of the Co–Co pairs at 10.10 Å", "energy_meV_per_magnetic_atom": 1.2}, {"order": "spins opposed in half of the Co–Co pairs at 10.10 Å", "energy_meV_per_magnetic_atom": 23}, {"order": "spins opposed in 2/3 of the Co–Co pairs at 10.10 Å", "energy_meV_per_magnetic_atom": 47}]}, "ground_state": {"method": "r²SCAN", "program": "dft", "energy_above_hull_meV_per_atom": 0}, "notes_on_the_results": {"notes": ["By their coarse meshes of k-points, the list's energies can be several meV off.", "The polarisation is averaged over about 0.1 eV, and is negative since it favours the minority spin.", "The largest moments, on Co, are outweighed by an opposed spin that is spread over the other atoms and between them.", "This is the lowest state found from five collinear starts. The list's distances and energies, per Co, are from rougher runs with fewer k-points, on the structure relaxed from parallel spins. With the full k-points, and relaxed only where that promised a gain, the best other state whose large spins aren't parallel lies 7.5 meV per Co higher. The best other state turns over less often than the simplest orders do, as with two layers up and two down, or unevenly, as with one spin in four. Against parallel spins, the lowest of the simplest lies at +30 meV per Co with the full k-points. The list leaves out the state without moments, which lies at +75."]}}